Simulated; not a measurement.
{"film": "amorphous In–Ga–Zn oxide (In:Ga:Zn = 1:3:2)", "defect": "two H in an oxygen vacancy", "series": "Pairs of H in oxygen vacancies in amorphous In–Ga–Zn oxide (In:Ga:Zn = 1:3:2), from site to site", "method": "Plane-wave PAW DFT in our DFT code, at the one k-point (¼, ¼, ¼) and at the film's own fixed lattice. r²SCAN found the structures, with the middle of a smooth cutoff at 330 eV in the searches and then at 540 eV. HSE06, DD-PBE0 and HISS are single points at those structures, at 510 eV. DD-PBE0 has 1/ε∞ = 0.294 of exact exchange, by the film's calculated ε∞, and HISS is a double range-separated hybrid. An even number of electrons was relaxed without spin, and then tested for a lower magnetic state in r²SCAN, but in the hybrids only at saddles with a narrow gap. \"HSE06, relaxed\" is no single point, but has each structure converged again in HSE06. At each charge DFT relaxed starting structures about the site, and for a full shell that stayed there a learned potential proposed more. The lowest form at the site was taken, which needn't be the lowest in the cell. Where hops were searched, it then settled, step by step, into any lower minimum that it reaches with its electrons kept, either over less than 0.2 eV or, if that minimum is no hop away, by a way no higher than its lowest hop. Values are for the settled form unless they say otherwise. At charge 0 only forms with both H on metals were searched, and others may lie lower. At +2, which was searched less widely, the pair is H₂, or one H on metal with a hydroxyl near it. A hop moves an O or H by over 1.5 Å to another site, or changes what an H is bonded to. It keeps any trapped electrons at every minimum and saddle on its way, and in r²SCAN has a barrier back of at least 0.15 eV. Its barrier is r²SCAN's highest saddle over the start, with no zero-point energy or correction for images. Where it has several, those within 0.1 eV of that one were tested too, and some lower ones, as where its prefactor is large. Its rate adds the waiting time over any of them that lengthens the wait by a quarter or more in some method. An untested one may still be the slowest. A rate is along that one way, and counts no time in any minimum but the start. A hop's end may fall further. A single hop may be undone, so these aren't the activation energies of diffusion. Climbing-image nudged elastic bands (NEBs) ran towards the likeliest neighbouring minima. A saddle was sought at each hump, and any that converged was relaxed down both sides, until saddles, or NEBs with no hump, joined the two ends, or a few rounds had run. The lowest hops found are given, with each sort of end in turn. Rates are from harmonic transition-state theory with quantum modes and no thermal expansion, times Skodje and Truhlar's tunnelling factor for a parabolic barrier. A prefactor is one saddle's rate divided by exp(−barrier/kT), so it includes the zero-point energy, which the barrier leaves out. Every method's rate has r²SCAN's prefactor, in which any other mode within 15 cm⁻¹ of zero counts as 15. The modes are the whole cell's, at the lower cutoff. Structures and charges are r²SCAN's. In, Ga and Zn count as bonded to O within 2.65, 2.35 and 2.5 Å, and to H within 2.45, 2.2 and 2.25. A bond to O is broken or made if it passes that by 0.15 Å on both sides. Coordinates are in Å from the O, the vacant site, the H or the middle of two H.", "film's_making": "The film is modelled by 8 cubic, periodic and stoichiometric cells of 168 atoms, with no surface and no hydrogen of their own. A learned potential cooled each from a melt, at 10 K/ps from 1,900 to 700 K, at no pressure. r²SCAN relaxed the cells to zero pressure, though a cube keeps a shear stress of about 1 GPa, and aged them: it put a vacancy (neutral, and +2) or a proton at each O, or a hydride beside each metal atom, relaxed, undid that and relaxed again, and kept any form that was over 0.04 eV lower with no O–O or metal–metal bond. A wider search can still find lower ones. A sputtered or ALD film isn't made so, and its structure may differ.", "known_errors": "At 34 sites r²SCAN's search was repeated with twice the effort and another seed. Of their 50 lowest barriers, 37 stayed within 0.05 eV. The rest moved by a median of 24%, and three several-fold, mostly as the defect began in another form. At the full cutoff and with opposite finite differences, 12 hops' r²SCAN prefactors moved by 0.08 of a decade (root mean square; 20%), but the harmonic approximation itself wasn't tested. Converged again in cells eight times as large, in r²SCAN at the lower cutoff, 61 barriers moved by 0.10 eV (root mean square; 12% of their mean), and most where the defect rearranges the film widely. Nine more had saddles whose filled level lay over r²SCAN's conduction edge or within 0.3 eV of it, and at least four of those ionised. Even with their electrons kept at the defect, the nine fell by 25% on average (17% in HSE06 at those structures), and two by over 75%. At the same structures, 31 r²SCAN barriers differed in VASP by 0.05 eV (root mean square; 6%). Against the RPA at the same structures, 36 barriers of defects with H were on average 12% lower in r²SCAN, and 7 to 8% in HSE06 and DD-PBE0, while HISS's scattered by 12%. For 24 of bare vacancies, the root mean square difference was 5% in HSE06 and DD-PBE0, 10% in r²SCAN and 14% in HISS.", "lab_check": "We found no measured barrier or rate that is known to be this defect's, so these values are unchecked. Models of films' anneals and transistors' drift that were built on like calculations have missed their tests against measurements.", "cell": {"atoms": "In12 Ga36 Zn24 O96", "side_Å": 12.93, "film's_density_g/cm³": 5.48}, "site": "cell 7, site 104 (Ga2Zn), an O that was chosen at random, apart from its cell's others", "charges": [{"charge": "0", "start": {"vacant_O_site_in_the_perfect_film": {"its_metals_(and_how_many_O_each_has)": "Ga at 1.84 Å (4 O), Ga at 1.85 Å (4 O), Zn at 1.99 Å (4 O)", "Bader_charge_e": -1.32, "electron's_potential_energy_over_the_mean_at_O_eV": -0.17}, "hydrogen_is": "two H on metals", "hydrogen": [{"nearest_O_Å": 2.574, "its_metals": "Ga at 1.56 Å (4 O)", "other_H_Å": 2.268, "Bader_charge_e": -0.45}, {"nearest_O_Å": 2.502, "its_metals": "Ga at 1.63 Å (3 O), Zn at 1.71 Å (3 O)", "other_H_Å": 2.268, "Bader_charge_e": -0.46}]}, "search": "61 relaxations at neighbouring places, 25 NEBs and 28 saddles", "ionising": "It can give electrons to the conduction band, as it becomes one H on metal and a hydroxyl. In r²SCAN the lowest such way found has its top 2.62 eV over the start. That is only an upper bound, and has no rate, since the band lies well over its true edge at this k-point.", "hops": [{"hop": "the O about the H rearrange", "saddles_on_the_way": 2, "H_moves_Å": [0.38, 1.09], "film's_change": {"furthest_move": "O by 1.67 Å", "move_over_0.5_Å": "10 O, 3 Zn and 2 In", "bonds_broken": "1 In–O and 1 Ga–O", "bonds_made": "2 In–O, 2 Ga–O and 5 Zn–O"}, "saddle": {"its_unstable_mode_moves_most": "O", "hydrogen": [{"nearest_O_Å": 2.475, "its_metals": "Ga at 1.65 Å (4 O)", "other_H_Å": 2.725, "Bader_charge_e": -0.49}, {"nearest_O_Å": 2.611, "its_metals": "Ga at 1.60 Å (3 O), Zn at 1.74 Å (3 O)", "other_H_Å": 2.725, "Bader_charge_e": -0.45}], "moving_O's_metals": "Ga at 1.76 Å (3 O), Ga at 1.89 Å (4 O), Zn at 1.95 Å (4 O)", "atoms_within_3.5_Å_of_the_moving_O_xyz": "O 0.00 0.00 0.00; Ga -0.49 -0.48 1.62; Ga -0.76 1.61 -0.62; Zn 0.73 -0.60 -1.70; O -0.34 0.88 -2.33; H -1.75 1.72 0.70; O 0.86 2.56 -0.31; O -0.10 -2.33 1.39; O 2.55 -0.20 -1.26; O 0.43 0.56 2.78; H -2.03 -0.62 2.05; Ga 2.51 1.68 0.30; O -0.33 -2.44 -1.82; Ga -0.94 -3.03 -0.12", "imaginary_wavenumber_cm⁻¹": 74}, "end": {"hydrogen_is": "two H on metals", "hydrogen": [{"nearest_O_Å": 2.528, "its_metals": "Ga at 1.77 Å (4 O), Ga at 1.97 Å (4 O)", "other_H_Å": 3.143, "Bader_charge_e": -0.51}, {"nearest_O_Å": 2.736, "its_metals": "Ga at 1.55 Å (3 O)", "other_H_Å": 3.143, "Bader_charge_e": -0.38}]}, "end_over_the_start_eV": {"r²SCAN": 0.1, "HSE06": 0.31, "DD-PBE0": 0.41, "HISS": 0.75, "HSE06, relaxed": 0.32}, "barrier_eV": {"r²SCAN": 0.45, "HSE06": 0.54, "DD-PBE0": 0.58, "HISS": 0.73, "HSE06, relaxed": 0.54}, "barrier's_range_across_methods": {"eV": 0.28, "percent_of_their_mean": 49}, "zero-point_change_eV": -0.06, "other_saddles_that_slow_it": [{"over_r²SCAN's_highest_eV": {"r²SCAN": -0.08, "HSE06": -0.09, "DD-PBE0": -0.07, "HISS": 0.01}, "imaginary_wavenumber_cm⁻¹": 23, "zero-point_change_eV": -0.11, "prefactor_THz": {"100 °C": 55.0, "250 °C": 28.0, "400 °C": 21.0}}], "rates": {"100 °C": {"prefactor_THz": 92.0, "log10_of_the_rate_per_second": {"r²SCAN": 7.8, "HSE06": 6.7, "DD-PBE0": 6.0, "HISS": 3.6, "HSE06, relaxed": 6.6}, "range_in_decades": 4.2, "H's_rate_over_D's": 1.1}, "250 °C": {"prefactor_THz": 66.0, "log10_of_the_rate_per_second": {"r²SCAN": 9.3, "HSE06": 8.5, "DD-PBE0": 8.0, "HISS": 6.2, "HSE06, relaxed": 8.5}, "range_in_decades": 3.1, "H's_rate_over_D's": 1.1}, "400 °C": {"prefactor_THz": 57.0, "log10_of_the_rate_per_second": {"r²SCAN": 10.2, "HSE06": 9.6, "DD-PBE0": 9.1, "HISS": 7.7, "HSE06, relaxed": 9.5}, "range_in_decades": 2.5, "H's_rate_over_D's": 1.1}}, "notes": ["In HISS there is little or no barrier back, so the end wouldn't last.", "Its rates, and H's over D's (in r²SCAN), count the other saddle given too, while the barrier and the prefactor beside them are those of r²SCAN's highest alone. A height over it is from single points at both saddles, as the search left them, with spin tested only at a narrow gap. Relaxed HSE06 takes HSE06's."]}, {"hop": "from two H on metals to H₂", "saddles_on_the_way": 1, "H_moves_Å": [3.06, 2.93], "film's_change": {"furthest_move": "O by 0.85 Å", "move_over_0.5_Å": "5 O, 1 Zn, 1 Ga and 1 In", "bonds_broken": "1 In–O, 1 Ga–O and 1 Zn–O", "bonds_made": "2 In–O and 2 Zn–O"}, "saddle": {"its_unstable_mode_moves_most": "H", "hydrogen": [{"nearest_O_Å": 2.767, "its_metals": "Ga at 1.78 Å (3 O), Ga at 1.89 Å (3 O)", "other_H_Å": 1.154, "Bader_charge_e": -0.19}, {"nearest_O_Å": 2.639, "its_metals": "Zn at 1.61 Å (3 O)", "other_H_Å": 1.154, "Bader_charge_e": -0.36}], "atoms_within_3.5_Å_of_the_moving_H_xyz": "H 0.00 0.00 0.00; H -0.72 -0.59 0.68; Ga 1.58 -0.62 0.53; Ga 0.88 1.09 -1.27; Zn -2.25 -0.25 1.07; O 1.19 -2.41 0.66; O 1.84 0.26 2.08; O -0.52 2.11 -1.95; O 1.36 0.14 -2.78; O -3.01 0.86 -0.33; O 3.18 -0.49 -0.39; O 2.34 2.14 -0.77; Ga -2.25 2.28 -1.17; O -1.99 1.08 2.58", "imaginary_wavenumber_cm⁻¹": 886}, "end": {"hydrogen_is": "H₂", "hydrogen": [{"nearest_O_Å": 2.247, "other_H_Å": 0.747, "Bader_charge_e": -0.03}, {"nearest_O_Å": 2.344, "other_H_Å": 0.747, "Bader_charge_e": 0.01}], "trapped_electrons": {"of_the_highest_filled_level": "Ga with 3 O has 20% (and gains 0.65 e), Ga with 3 O has 18% (and gains 0.57 e)", "closest_of_those_metals": "Ga–Ga at 2.38 Å, against 2.85 in the perfect film"}}, "end_over_the_start_eV": {"r²SCAN": -0.4, "HSE06": -0.41, "DD-PBE0": -0.39, "HISS": -0.36, "HSE06, relaxed": -0.4}, "barrier_eV": {"r²SCAN": 1.04, "HSE06": 1.12, "DD-PBE0": 1.17, "HISS": 1.29, "HSE06, relaxed": 1.13}, "barrier's_range_across_methods": {"eV": 0.25, "percent_of_their_mean": 22}, "zero-point_change_eV": -0.1, "rates": {"100 °C": {"prefactor_THz": 410.0, "log10_of_the_rate_per_second": {"r²SCAN": 0.5, "HSE06": -0.5, "DD-PBE0": -1.2, "HISS": -2.8, "HSE06, relaxed": -0.6}, "range_in_decades": 3.3, "H's_rate_over_D's": 2.9}, "250 °C": {"prefactor_THz": 170.0, "log10_of_the_rate_per_second": {"r²SCAN": 4.2, "HSE06": 3.5, "DD-PBE0": 3.0, "HISS": 1.8, "HSE06, relaxed": 3.4}, "range_in_decades": 2.4, "H's_rate_over_D's": 2.1}, "400 °C": {"prefactor_THz": 120.0, "log10_of_the_rate_per_second": {"r²SCAN": 6.3, "HSE06": 5.7, "DD-PBE0": 5.3, "HISS": 4.4, "HSE06, relaxed": 5.6}, "range_in_decades": 1.9, "H's_rate_over_D's": 1.8}}}, {"hop": "from two H on metals to one H on metal and a hydroxyl", "saddles_on_the_way": 2, "H_moves_Å": [2.62, 1.01], "film's_change": {"furthest_move": "O by 0.90 Å", "move_over_0.5_Å": "3 O and 2 Zn", "bonds_broken": "1 In–O and 1 Zn–O", "bonds_made": "2 In–O, 1 Ga–O and 4 Zn–O"}, "saddle": {"its_unstable_mode_moves_most": "H", "hydrogen": [{"nearest_O_Å": 1.298, "next_O_Å": 2.69, "between_those_O_Å": 3.57, "nearest_O's_metals": "Ga at 1.85 Å (4 O), Zn at 1.97 Å (4 O), In at 2.55 Å (5 O)", "other_H_Å": 3.014, "Bader_charge_e": 0.14}, {"nearest_O_Å": 2.541, "its_metals": "Ga at 1.56 Å (3 O)", "other_H_Å": 3.014, "Bader_charge_e": -0.39}], "atoms_within_3.5_Å_of_the_moving_H_xyz": "H 0.00 0.00 0.00; O 0.01 0.70 1.09; Ga 0.14 -0.57 -1.70; Ga -1.84 0.61 1.12; Zn 1.79 -0.02 1.54; O 1.90 0.19 -1.90; O 1.37 -1.96 1.59; O -2.53 1.38 -0.44; Ga 0.93 -2.82 0.05; O -1.17 0.39 -2.74; H -0.57 -2.94 -0.35; O -2.44 -1.00 1.76; O 0.79 3.00 -1.39", "imaginary_wavenumber_cm⁻¹": 1146}, "end": {"hydrogen_is": "one H on metal and a hydroxyl", "hydrogen": [{"nearest_O_Å": 0.979, "next_O_Å": 2.04, "between_those_O_Å": 3.0, "nearest_O's_metals": "Ga at 1.91 Å (4 O), Zn at 2.02 Å (4 O), In at 2.62 Å (5 O)", "other_H_Å": 5.069, "Bader_charge_e": 0.61}, {"nearest_O_Å": 2.398, "its_metals": "Ga at 1.76 Å (3 O), Zn at 1.86 Å (4 O)", "other_H_Å": 5.069, "Bader_charge_e": -0.48}], "trapped_electrons": {"of_the_highest_filled_level": "Ga with 3 O has 21% (and gains 0.73 e), Ga with 3 O has 12% (and gains 0.61 e)", "closest_of_those_metals": "Ga–Ga at 2.46 Å, against 2.85 in the perfect film"}}, "end_over_the_start_eV": {"r²SCAN": 0.11, "HSE06": 0.09, "DD-PBE0": 0.12, "HISS": 0.27, "HSE06, relaxed": 0.1}, "barrier_eV": {"r²SCAN": 1.34, "HSE06": 1.43, "DD-PBE0": 1.49, "HISS": 1.64, "HSE06, relaxed": 1.44}, "barrier's_range_across_methods": {"eV": 0.3, "percent_of_their_mean": 21}, "zero-point_change_eV": -0.11, "rates": {"100 °C": {"prefactor_THz": 1500.0, "log10_of_the_rate_per_second": {"r²SCAN": -2.9, "HSE06": -4.2, "DD-PBE0": -4.9, "HISS": -7.0, "HSE06, relaxed": -4.3}, "range_in_decades": 4.1, "H's_rate_over_D's": 3.6}, "250 °C": {"prefactor_THz": 460.0, "log10_of_the_rate_per_second": {"r²SCAN": 1.7, "HSE06": 0.9, "DD-PBE0": 0.3, "HISS": -1.2, "HSE06, relaxed": 0.8}, "range_in_decades": 2.9, "H's_rate_over_D's": 2.2}, "400 °C": {"prefactor_THz": 280.0, "log10_of_the_rate_per_second": {"r²SCAN": 4.4, "HSE06": 3.7, "DD-PBE0": 3.3, "HISS": 2.1, "HSE06, relaxed": 3.7}, "range_in_decades": 2.3, "H's_rate_over_D's": 1.8}}}]}], "note_on_the_runs": "A run of rough relaxations has up to four, with the time of all and the steps of the longest.", "run_times": ["rough r²SCAN relaxations of a search, in our DFT code, 16 runs (169 atoms): 346 to 688 s each on 8 vCPUs (AMD EPYC, Intel Xeon).", "rough r²SCAN bands, with their saddles and descents, in our DFT code, 25 runs (169 atoms): 125 to 2,168 s each on 8 vCPUs (AMD EPYC, Intel Xeon).", "r²SCAN saddle search and single point, in our DFT code, 4 runs (169 atoms): 310 to 732 s each on 8 vCPUs (AMD EPYC).", "single points in HSE06, DD-PBE0, HISS, with the search for lower states, in our DFT code, 6 runs (169 atoms): 37 to 94 s each on one H200.", "HSE06 saddle search and single point, in our DFT code, 3 runs (169 atoms): 27 to 36 s each on one H200.", "r²SCAN relaxation and single point, in our DFT code, 3 runs (169 atoms): 206 to 275 s each on 8 vCPUs (AMD EPYC).", "HSE06 relaxation and single point, in our DFT code, 3 runs (169 atoms): 23 to 30 s each on one H200.", "the whole cell's rough r²SCAN force constants, by finite differences, in our DFT code, 4 runs (169 atoms): 189 to 202 s each on one H200.", "the whole cell's rough r²SCAN force constants, by finite differences, in our DFT code (169 atoms): 196 s on one H100.", "single points in r²SCAN, HSE06, DD-PBE0, HISS, with the search for lower states, in our DFT code, 2 runs (169 atoms): 43 to 45 s each on one H100."]}